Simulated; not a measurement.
{"formula": "CuZn(SO4)2", "space_group": "P2_1/c", "property": "phonon spectrum", "method": {"name": "harmonic phonons by finite displacements in r²SCAN", "program": "The DFT code for the forces and phonopy 4.13 for the interpolation, with our own scripts for the force constants and sums", "known_error": "In our tests of r²SCAN on magnetic insulators, mostly with a U, the highest optical frequency at Γ, without any longitudinal shift, was typically 1% from the measured one and at worst 35% (17 crystals), and the entropy, which lacks the spins' part, up to 22% too low (4)."}, "notes": ["The force constants are from frozen waves at 8 distinct wavevectors, on a superlattice that is at least 9 Å across.", "The LO–TO splitting is from Born charges and ε∞ found by perturbation theory with PBEsol+U, on the crystal as relaxed in PBEsol+U, with a U of 7 eV on Cu, so the longitudinal modes and the highest frequency are less sure than the rest.", "The optical frequencies at Γ are without the shift of the longitudinal modes.", "On a superlattice under 10 Å across the displacements may be off by 5% or more, since it has few of the long waves on which they rest.", "The sums over the modes are given whether or not the crystal survives to each temperature, and leave out anharmonicity, thermal expansion and the spins' part.", "An instability between the calculated wavevectors could be missed, as could a weak one to a uniform strain.", "The Debye temperature is that of a Debye spectrum with the same mean frequency, and can lie far from the usual one, which rests on the sound waves.", "The dispersion's lines are in the reciprocal axes of the conventional cell, and run from Γ up to the wave that doubles the primitive cell. A point with * is interpolated, which is least sure for the lowest branches, and can make a real mode imaginary. At ζ = 0 the longitudinal modes have their shift for that direction. On a superlattice under 10 Å across, a low mode with * can be off by half or more, as one was in our test of HfVGe.", "Wavevectors q are in the reciprocal axes of the conventional cell.", "The remaining notes are on the crystal's structure and ground state.", "r²SCAN can choose the wrong magnetic order, or give one to a crystal that really has none."], "caution": "The crystal's structure or ground state is in some doubt; see the notes after the results.", "structure": {"cell": {"a": 4.84, "b": 8.463, "c": 7.94, "beta": 122.04}, "sites": [["Cu", "2a", 0, 0, 0], ["Zn", "2d", 0.5, 0, 0.5], ["S", "4e", 0.1871, 0.1825, 0.7262], ["O", "4e", 0.124, 0.6364, 0.9496], ["O", "4e", 0.1844, 0.1385, 0.2404], ["O", "4e", 0.2354, 0.122, 0.9141], ["O", "4e", 0.4643, 0.1324, 0.7119]], "relaxed_in": "r²SCAN", "starting_structure": "a guess, made by putting other elements into another crystal's structure, and relaxing or resizing it with learned potentials"}, "values": {"has_imaginary_modes": false, "highest_frequency_cm-1": 1256, "optical_frequencies_at_gamma_cm-1": [73, 86, 97, 106, 123, 124, 126, 135, 136, 142, 149, 152, 160, 166, 184, 184, 199, 200, 201, 206, 213, 214, 223, 240, 251, 255, 256, 279, 294, 299, 334, 338, 364, 442, 470, 477, 478, 479, 488, 489, 490, 571, 578, 579, 580, 588, 591, 592, 595, 666, 673, 673, 689, 933, 937, 948, 973, 1046, 1054, 1059, 1117, 1118, 1133, 1135, 1147, 1163, 1175, 1181, 1202], "highest_longitudinal_frequency_at_gamma_cm-1": 1255, "frequencies_at_zone_boundary_cm-1": {"q = (0, 1/2, 0)": [56, 56, 63, 63, 96, 96, 115, 115, 132, 132, 145, 145, 153, 153, 158, 158, 170, 170, 179, 179, 197, 197, 204, 204, 226, 226, 234, 234, 262, 262, 306, 306, 319, 319, 349, 349, 455, 455, 481, 481, 481, 481, 492, 492, 574, 574, 582, 582, 591, 591, 596, 596, 669, 669, 682, 682, 941, 941, 981, 981, 1052, 1052, 1117, 1117, 1132, 1132, 1145, 1145, 1168, 1168, 1194, 1194], "q = (1/2, 1/2, 1/2)": [56, 56, 78, 78, 96, 96, 127, 127, 132, 132, 151, 151, 152, 152, 163, 163, 165, 165, 192, 192, 201, 201, 202, 202, 228, 228, 240, 240, 264, 264, 287, 287, 299, 299, 350, 350, 460, 460, 479, 479, 484, 484, 495, 495, 571, 571, 584, 584, 592, 592, 592, 592, 669, 669, 685, 685, 944, 944, 949, 949, 1050, 1050, 1057, 1057, 1142, 1142, 1161, 1161, 1189, 1189, 1240, 1240], "q = (1/2, 0, 1/2)": [68, 68, 92, 92, 111, 111, 118, 118, 138, 138, 142, 142, 162, 162, 170, 170, 174, 174, 181, 181, 197, 197, 208, 208, 223, 223, 227, 227, 247, 247, 298, 298, 306, 306, 344, 344, 461, 461, 481, 481, 484, 484, 491, 491, 578, 578, 580, 580, 590, 590, 593, 593, 673, 673, 682, 682, 937, 937, 956, 956, 1049, 1049, 1059, 1059, 1141, 1141, 1161, 1161, 1188, 1188, 1242, 1242], "q = (0, 0, 1/2)": [69, 69, 77, 77, 93, 93, 112, 112, 124, 124, 126, 126, 141, 141, 148, 148, 165, 165, 193, 193, 209, 209, 211, 211, 231, 231, 240, 240, 263, 263, 274, 274, 326, 326, 360, 360, 458, 458, 472, 472, 483, 483, 492, 492, 574, 574, 582, 582, 589, 589, 591, 591, 680, 680, 686, 686, 935, 935, 963, 963, 1049, 1049, 1081, 1081, 1130, 1130, 1139, 1139, 1186, 1186, 1218, 1218], "q = (0, 1/2, 1/2)": [75, 75, 81, 81, 96, 96, 97, 97, 117, 117, 126, 126, 164, 164, 175, 175, 181, 181, 185, 185, 185, 185, 205, 205, 225, 225, 243, 243, 268, 268, 280, 280, 318, 318, 352, 352, 459, 459, 471, 471, 485, 485, 493, 493, 577, 577, 579, 579, 589, 589, 592, 592, 679, 679, 684, 684, 953, 953, 959, 959, 1061, 1061, 1071, 1071, 1129, 1129, 1138, 1138, 1197, 1197, 1205, 1205], "q = (1/2, 1/2, 0)": [80, 80, 89, 89, 102, 102, 120, 120, 132, 132, 137, 137, 156, 156, 161, 161, 173, 173, 178, 178, 200, 200, 211, 211, 219, 219, 239, 239, 254, 254, 279, 279, 322, 322, 337, 337, 459, 459, 477, 477, 488, 488, 499, 499, 574, 574, 579, 579, 589, 589, 593, 593, 676, 676, 679, 679, 940, 940, 950, 950, 1049, 1049, 1060, 1060, 1128, 1128, 1180, 1180, 1182, 1182, 1232, 1232], "q = (1/2, 0, 0)": [85, 86, 97, 99, 100, 103, 114, 117, 140, 142, 144, 147, 149, 153, 155, 169, 170, 176, 177, 179, 198, 201, 204, 214, 218, 225, 230, 240, 255, 264, 273, 280, 299, 326, 339, 350, 452, 472, 474, 479, 484, 490, 492, 498, 576, 578, 579, 580, 586, 591, 591, 592, 671, 676, 678, 685, 938, 938, 945, 960, 1049, 1049, 1050, 1069, 1117, 1145, 1169, 1175, 1186, 1201, 1211, 1243]}, "dispersion_cm-1": {"(ζ, 0, 0)": {"ζ = 0": [0, 0, 0, 73, 86, 98, 106, 123, 126, 126, 135, 141, 142, 152, 156, 160, 184, 184, 186, 199, 200, 201, 206, 214, 218, 223, 240, 251, 256, 259, 279, 294, 320, 334, 338, 365, 442, 470, 477, 478, 480, 488, 490, 490, 571, 579, 580, 581, 588, 591, 592, 597, 666, 673, 681, 689, 933, 937, 949, 973, 1046, 1054, 1060, 1118, 1120, 1133, 1135, 1147, 1175, 1181, 1202, 1254], "ζ = 1/4*": [53, 62, 72, 82, 100, 106, 109, 114, 126, 131, 134, 142, 149, 158, 162, 164, 172, 177, 185, 187, 199, 202, 209, 212, 219, 230, 239, 240, 256, 257, 279, 286, 303, 326, 342, 358, 448, 468, 475, 479, 485, 487, 489, 497, 571, 577, 578, 582, 586, 590, 592, 595, 670, 672, 679, 689, 935, 937, 946, 968, 1048, 1051, 1053, 1096, 1118, 1141, 1151, 1157, 1184, 1194, 1204, 1250], "ζ = 1/2": [85, 86, 97, 99, 100, 103, 114, 117, 140, 142, 144, 147, 149, 153, 155, 169, 170, 176, 177, 179, 198, 201, 204, 214, 218, 225, 230, 240, 255, 264, 273, 280, 299, 326, 339, 350, 452, 472, 474, 479, 484, 490, 492, 498, 576, 578, 579, 580, 586, 591, 591, 592, 671, 676, 678, 685, 938, 938, 945, 960, 1049, 1049, 1050, 1069, 1117, 1145, 1169, 1175, 1186, 1201, 1211, 1243]}, "(0, ζ, 0)": {"ζ = 0": [0, 0, 0, 74, 89, 97, 112, 123, 124, 129, 135, 135, 142, 149, 160, 161, 166, 184, 186, 200, 201, 203, 206, 213, 214, 223, 248, 255, 256, 263, 279, 299, 309, 334, 346, 364, 442, 470, 478, 479, 480, 489, 489, 490, 571, 578, 580, 581, 588, 591, 595, 598, 666, 673, 673, 689, 933, 948, 973, 987, 1046, 1059, 1117, 1118, 1133, 1134, 1143, 1147, 1163, 1175, 1181, 1202], "ζ = 1/4*": [32, 33, 63, 70, 84, 96, 104, 123, 129, 133, 139, 141, 145, 149, 158, 163, 171, 177, 182, 192, 193, 203, 203, 212, 222, 224, 236, 241, 258, 268, 296, 301, 309, 330, 345, 359, 446, 465, 478, 480, 481, 486, 490, 492, 572, 576, 581, 581, 589, 591, 595, 597, 667, 671, 676, 687, 936, 946, 975, 985, 1047, 1057, 1117, 1118, 1133, 1133, 1144, 1146, 1164, 1172, 1186, 1200], "ζ = 1/2": [56, 56, 63, 63, 96, 96, 115, 115, 132, 132, 145, 145, 153, 153, 158, 158, 170, 170, 179, 179, 197, 197, 204, 204, 226, 226, 234, 234, 262, 262, 306, 306, 319, 319, 349, 349, 455, 455, 481, 481, 481, 481, 492, 492, 574, 574, 582, 582, 591, 591, 596, 596, 669, 669, 682, 682, 941, 941, 981, 981, 1052, 1052, 1117, 1117, 1132, 1132, 1145, 1145, 1168, 1168, 1194, 1194]}, "(0, 0, ζ)": {"ζ = 0": [0, 0, 0, 73, 86, 99, 106, 123, 124, 126, 135, 136, 142, 152, 160, 164, 170, 184, 184, 199, 200, 204, 206, 214, 223, 227, 240, 251, 256, 256, 279, 294, 302, 334, 338, 382, 442, 470, 477, 478, 481, 488, 490, 490, 571, 578, 579, 580, 588, 591, 592, 595, 666, 673, 689, 694, 933, 937, 950, 973, 1046, 1054, 1061, 1118, 1133, 1135, 1137, 1147, 1175, 1181, 1202, 1223], "ζ = 1/4*": [36, 42, 63, 76, 88, 92, 115, 116, 120, 125, 134, 136, 136, 146, 157, 159, 162, 175, 184, 203, 203, 204, 213, 218, 224, 227, 241, 242, 253, 265, 280, 284, 311, 333, 345, 375, 447, 467, 473, 477, 479, 487, 489, 492, 572, 577, 579, 581, 588, 591, 592, 592, 671, 677, 687, 692, 933, 936, 954, 970, 1047, 1052, 1065, 1111, 1122, 1133, 1137, 1146, 1180, 1185, 1208, 1222], "ζ = 1/2": [69, 69, 77, 77, 93, 93, 112, 112, 124, 124, 126, 126, 141, 141, 148, 148, 165, 165, 193, 193, 209, 209, 211, 211, 231, 231, 240, 240, 263, 263, 274, 274, 326, 326, 360, 360, 458, 458, 472, 472, 483, 483, 492, 492, 574, 574, 582, 582, 589, 589, 591, 591, 680, 680, 686, 686, 935, 935, 963, 963, 1049, 1049, 1081, 1081, 1130, 1130, 1139, 1139, 1186, 1186, 1218, 1218]}}, "density_of_states": {"bin_width_cm-1": 100, "percent_of_modes": [7, 22, 15, 6, 11, 11, 6, 0, 0, 6, 5, 9, 3]}, "mean_frequency_cm-1": 492, "mean_frequency_by_element_cm-1": {"Cu": 193, "Zn": 163, "S": 686, "O": 522}, "debye_temperature_of_the_mean_frequency_K": 944, "widest_gap_cm-1": 239, "branch_groups": [{"branches": 36, "range_cm-1": [0, 383], "kinetic_energy_percent": {"O": 57, "Zn": 16, "Cu": 16, "S": 11}}, {"branches": 8, "range_cm-1": [442, 499], "kinetic_energy_percent": {"O": 94}}, {"branches": 8, "range_cm-1": [567, 598], "kinetic_energy_percent": {"O": 75, "S": 25}}, {"branches": 4, "range_cm-1": [666, 694], "kinetic_energy_percent": {"O": 77, "S": 21}}, {"branches": 4, "range_cm-1": [933, 987], "kinetic_energy_percent": {"O": 76, "S": 23}}, {"branches": 12, "range_cm-1": [1046, 1256], "kinetic_energy_percent": {"O": 65, "S": 35}}], "zero_point_energy_meV_per_atom": 91.5, "vibrational_free_energy_meV_per_atom": {"50 K": 91, "100 K": 90, "200 K": 81, "298 K": 66, "600 K": -11, "1000 K": -164}, "vibrational_entropy_J_per_K_mol_atoms": {"50 K": 1.3, "100 K": 4.7, "200 K": 11.7, "298 K": 17.5, "600 K": 30.8, "1000 K": 42.4}, "isochoric_heat_capacity_J_per_K_mol_atoms": {"50 K": 2.9, "100 K": 7.4, "200 K": 12.9, "298 K": 16.3, "600 K": 21.4, "1000 K": 23.5}, "isochoric_specific_heat_at_298_K_J_per_g_K": 0.609, "mean_on_site_force_constant_N_per_m": {"Cu": 199, "Zn": 134, "S": 1210, "O": 370}, "rms_displacement_along_one_axis_at_298_K_Å": {"Cu": 0.098, "Zn": 0.091, "S": 0.075, "O": 0.1}, "rms_displacement_along_one_axis_at_0_K_Å": {"Cu": 0.045, "Zn": 0.044, "S": 0.04, "O": 0.06}, "rms_displacement_by_axis_at_298_K_Å": {"Cu": {"a": 0.111, "b": 0.09, "c": 0.077}, "Zn": {"a": 0.09, "b": 0.096, "c": 0.09}, "S": {"a": 0.075, "b": 0.07, "c": 0.074}, "O": {"a": 0.104, "b": 0.101, "c": 0.096}}}, "ground_state": {"method": "r²SCAN", "program": "dft", "energy_above_hull_meV_per_atom": 0, "magnetic_order": "antiferromagnetic"}, "notes_on_the_results": {"notes": ["The zone's boundary is listed only where a wave doubles the cell. The softest mode there has 41% of its kinetic energy on O, 27% on Cu, 17% on S and 15% on Zn, and moves the atoms mostly along a.", "The forces are those of its calculated antiferromagnetic order at 0 K.", "The remaining notes are on the crystal's structure and ground state.", "Without a U, the gap in r²SCAN of a compound with moments on an open d shell can be several times too narrow."]}, "run_times": {"this_property": ["r²SCAN single point, 174 runs (spin-polarised): from 21 s (24 atoms, 96 k-points) to 89 s (48 atoms, 48 k-points) on 16 vCPUs (AMD EPYC), summing to 2.5 h.", "PBEsol+U single point, 4 runs (24 atoms, spin-polarised): from 15 s (24 k-points, light settings) to 23 s (36 k-points) on 4 vCPUs (AMD EPYC), summing to 75 s.", "PBEsol+U single point (24 atoms, 144 k-points, spin-polarised): 18 s on 16 vCPUs (AMD EPYC).", "PBEsol+U search for the lowest filling of the orbitals, 2 runs (24 atoms, 12 k-points, spin-polarised, light settings): 12 to 19 s each on 4 vCPUs (AMD EPYC).", "PBEsol+U relaxation (24 atoms, 36 k-points, spin-polarised, 8 steps): 21 s on 16 vCPUs (AMD EPYC).", "PBEsol+U single point with band energies, 3 runs (24 atoms, 144 k-points, spin-polarised): from 26 s (bands at 17 k-points) to 37 s (bands at 102 k-points) on 16 vCPUs (AMD EPYC), summing to 92 s.", "PBEsol+U DFPT permittivity and Born charges with their ground state (24 atoms, 60 k-points, further k-points of its own for the field's response, spin-polarised): 71 s on 16 vCPUs (AMD EPYC).", "phonopy, phonon spectrum and thermal properties from given force constants (24 atoms): 9 s on 4 vCPUs (AMD EPYC).", "phonopy, phonon density of states from given force constants (24 atoms): 5 s on 4 vCPUs (AMD EPYC).", "phonopy, phonon dispersion from given force constants (24 atoms): 2 s on 4 vCPUs (AMD EPYC).", "Together these used 41 vCPU-hours."]}}